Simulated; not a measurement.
{"film": "amorphous InGaZnO₄ of low density (5.24 g/cm³)", "defect": "one added O", "series": "Added O atoms in amorphous InGaZnO₄ of low density (5.24 g/cm³), from site to site", "method": "Plane-wave PAW DFT in our DFT code, at the one k-point (¼, ¼, ¼) and at the film's own fixed lattice. r²SCAN found the structures, with the middle of a smooth cutoff at 330 eV in the searches and then at 540 eV. HSE06, DD-PBE0 and HISS are single points at those structures, at 510 eV. DD-PBE0 has 1/ε∞ = 0.307 of exact exchange, by the film's calculated ε∞, and HISS is a double range-separated hybrid. An even number of electrons was relaxed without spin, and then tested for a lower magnetic state in r²SCAN, but in the hybrids only at a peroxide's saddles with a narrow gap. \"HSE06, relaxed\" is no single point, but has each structure converged again in HSE06. At each charge DFT relaxed starting structures about the site. Where a first round of those gave a form of the wanted sort, with an even number of electrons, a learned potential proposed more. The lowest form of that sort was taken, which needn't be the lowest in the cell. Where hops were searched, it then settled, step by step, into any lower minimum that it reaches with its charge kept, either over less than 0.2 eV or, if that minimum is no hop away, by a way no higher than its lowest hop. The film wasn't annealed about it. At −2 the added O is an oxide ion like the rest, and is taken to be the one that is left over when all O are matched to the perfect film's sites by the least movement. At 0 two O are bonded, as a peroxide. The first starts lay within about 3.5 Å of the chosen O, and were followed wherever they relaxed to. The charge −1, which has one hole within 4.2 Å of the added O, was searched from their forms. A single hole counts as trapped if two atoms have at least 0.45 of its spin in r²SCAN, by Hirshfeld's moments. r²SCAN tends to spread a hole, and to distort the film too little about it. It may find none where a hybrid would, and the hybrids' single points may bind one too weakly. That, or a missed form, would make the correlation energy U too low. So a hole was also relaxed in HSE06 directly, with the metals pushed back from one O near the defect, and the spin set there. It began from r²SCAN's lowest minimum, or from the form with no hole, and r²SCAN's starts may include its result. In \"HSE06, relaxed\", levels and comparisons between sites take the lower of the two forms, unless that hole went over 4.2 Å away. Where it's over 0.1 eV the lower, those comparisons leave out the other methods' values that involve this charge, as a film's means always do. They leave out those values in every method where HSE06's hole didn't stay at the defect, and r²SCAN's lies over 0.2 eV above one that spread or went elsewhere. A hop moves the defect by over 1.5 Å, or changes which anions are bonded to each other. It keeps its charge all the way, and in r²SCAN has a barrier back of at least 0.15 eV. Ways on which the charge leaves for a band weren't aimed at, and don't count. An oxide ion often moves by pushing on the next, so any O within 3 Å of it may make that move. But where the spare's own place moves no more than 1.5 Å, it's called a rearrangement, and isn't ranked among the ion's hops. A peroxide's paths were searched without spin, so a lower one on which its two holes part would be missed. A hop's barrier is r²SCAN's highest saddle over the start, with no zero-point energy or correction for images. Where it has several, those within 0.1 eV of that one were tested too, and some lower ones, as where its prefactor is large. So was every saddle at which a peroxide's bond is over 1.6 Å long, or shared with a third O, as the hybrids raise those. Its rate adds the waiting time over any of them that lengthens the wait by a quarter or more in some method. An untested one may still be the slowest. A rate is along that one way, and counts no time in any minimum but the start. A hop's end may fall further. A single hop may be undone, so these aren't the activation energies of diffusion. Climbing-image nudged elastic bands (NEBs) ran towards the likeliest neighbouring minima. A saddle was sought at each hump, and any that converged was relaxed down both sides, until saddles, or NEBs with no hump, joined the two ends, or a few rounds had run. The lowest hops found are given, with each sort of end in turn. Rates are from harmonic transition-state theory with quantum modes and no thermal expansion, times Skodje and Truhlar's tunnelling factor for a parabolic barrier. A prefactor is one saddle's rate divided by exp(−barrier/kT), so it includes the zero-point energy, which the barrier leaves out. Every method's rate has r²SCAN's prefactor, in which any other mode within 15 cm⁻¹ of zero counts as 15. The modes are the whole cell's, at the lower cutoff. Structures and charges are r²SCAN's. A way that was still unjoined after a few rounds of NEBs was dropped, unless those put it under every joined hop, in which case more were run. In, Ga and Zn count as bonded to O, F or N within 2.65, 2.35 and 2.5 Å, and to Cl within 0.35 more. Two anions are bonded within 2.1 Å, or 2.3 with Cl. A metal's count of O leaves out an added O₂. Its bond to O is broken or made if it passes that length by 0.15 Å on both sides.", "film's_making": "The film is modelled by 8 cubic, periodic and stoichiometric cells of 168 atoms, with no surface and no hydrogen of their own. A learned potential cooled each from a melt, at 10 K/ps from 1,900 to 700 K, in a swollen box that it then released, which left it less dense, with wider voids. r²SCAN relaxed the cells to zero pressure, though a cube keeps a shear stress of about 1 GPa, and aged them: it put a vacancy (neutral, and +2) or a proton at each O, or a hydride beside each metal atom, relaxed, undid that and relaxed again, and kept any form that was over 0.04 eV lower with no O–O or metal–metal bond. A wider search can still find lower ones. A sputtered or ALD film isn't made so, and its structure may differ.", "known_errors": "At 14 sites of seven such defects in two compositions, r²SCAN's search was repeated with about twice the starts and paths. Two, of F and Cl in an O's place, found lower starts and hadn't ended. Of the others' 14 lowest barriers, eight stayed within 0.05 eV, and six fell, by 3 to 23%, so a lower hop is often missed. Converged again in cells four times as large, in r²SCAN at the lower cutoff, 13 barriers moved by 0.06 eV (root mean square; 4% of their mean), and one of them by about 20%. Another, which moves 26 atoms, didn't converge there. At the same structures, 94 r²SCAN barriers, none of them O₂'s, differed in VASP by 0.05 eV (root mean square; 4% of their mean), and the oxide ion's by 9%. Against the RPA at the same structures, 131 barriers of F, Cl, N₂ and the oxide ion differed by 8% in r²SCAN, 4% in HSE06, 5% in DD-PBE0 and 14% in HISS (root mean squares, over their mean of 1.3 eV). But 31 of a peroxide were on average 5% under the RPA's in r²SCAN, and 28% over it in HSE06, 33% in DD-PBE0 and 55% in HISS. These defects' prefactors weren't tested, and nor was the harmonic approximation.", "lab_check": "We know of no measured barrier or rate that is surely this defect's, so these values are unchecked.", "cell": {"atoms": "In24 Ga24 Zn24 O96", "side_Å": 13.11, "film's_density_g/cm³": 5.24}, "site": "cell 2, site 117, an O that was chosen at random, apart from its cell's others", "charges": [{"charge": "−2", "start": {"it_is": "an oxide ion", "its_anions": [{"atom": "O", "its_metals_(and_how_many_O_each_has)": "Ga at 2.06 Å (5 O), Zn at 2.08 Å (5 O), In at 2.13 Å (6 O), In at 2.21 Å (5 O)", "Bader_charge_e": -1.3}]}, "other_charges'_lowest_forms,_with_electrons_at_the_conduction_edge": {"0": {"away_Å": 8.1, "over_this_start,_with_that_move_but_no_barrier_eV": {"r²SCAN": 1.26, "HSE06": 1.51, "DD-PBE0": 2.52, "HISS": 2.17, "HSE06, relaxed": 1.6}}, "−1": {"away_Å": 0.4, "over_this_start,_with_that_move_but_no_barrier_eV": {"r²SCAN": 0.71, "HSE06": 1.03, "DD-PBE0": 1.51, "HISS": 1.33, "HSE06, relaxed": 1.06}}}, "search": "22 relaxations at neighbouring places, 21 NEBs and 27 saddles, some of which may be the same", "hops": [{"hop": "the spare oxide ion moves on", "the_spare's_place_moves,_whichever_O_takes_it,_by_Å": 2.08, "saddles_on_the_way": 1, "film's_change": {"furthest_move": "O by 2.08 Å", "move_over_0.5_Å": "3 O and 1 In", "bonds_broken": "2 In–O and 1 Ga–O", "bonds_made": "2 In–O and 3 Ga–O"}, "saddle": {"its_unstable_mode_moves_most": "O", "moving_O's_metals": "Zn at 1.93 Å (5 O), In at 2.02 Å (5 O)", "atoms_within_3.5_Å_of_the_moving_O_xyz": "O 0.00 0.00 0.00; Zn -0.32 0.66 -1.78; In -0.72 -1.26 1.40; O 1.18 1.99 -1.30; Ga 0.99 2.71 0.32; O 0.82 -2.72 0.88; In 1.71 -2.24 -1.01; O -1.54 -0.79 -2.50; O -2.06 -2.24 0.13; O 0.42 -0.78 3.09; O 1.24 -0.15 -2.99; Ga -1.57 -2.38 -1.61; Ga 2.56 0.89 -1.90; O 1.17 2.26 2.12; Zn -0.09 1.14 3.17; O 3.08 -0.76 -1.15", "imaginary_wavenumber_cm⁻¹": 141}, "end": {"it_is": "an oxide ion", "its_anions": [{"atom": "O", "its_metals_(and_how_many_O_each_has)": "Ga at 2.01 Å (5 O), In at 2.08 Å (5 O), Zn at 2.09 Å (5 O)", "Bader_charge_e": -1.31}]}, "end_over_the_start_eV": {"r²SCAN": 0.16, "HSE06": 0.24, "DD-PBE0": 0.31, "HISS": 0.4, "HSE06, relaxed": 0.23}, "barrier_eV": {"r²SCAN": 0.7, "HSE06": 0.79, "DD-PBE0": 0.85, "HISS": 0.9, "HSE06, relaxed": 0.77}, "barrier's_range_across_methods": {"eV": 0.21, "percent_of_their_mean": 26}, "zero-point_change_eV": -0.05, "rates": {"100 °C": {"prefactor_THz": 160.0, "log10_of_the_rate_per_second": {"HSE06": 3.5, "DD-PBE0": 2.8, "HISS": 2.0, "HSE06, relaxed": 3.7}, "range_in_decades": 1.7}, "250 °C": {"prefactor_THz": 140.0, "log10_of_the_rate_per_second": {"HSE06": 6.5, "DD-PBE0": 6.0, "HISS": 5.4, "HSE06, relaxed": 6.7}, "range_in_decades": 1.2}, "400 °C": {"prefactor_THz": 130.0, "log10_of_the_rate_per_second": {"HSE06": 8.2, "DD-PBE0": 7.8, "HISS": 7.4, "HSE06, relaxed": 8.3}, "range_in_decades": 1.0}}, "notes": ["At the saddle, in r²SCAN, the highest filled level lies over the conduction edge or within 0.3 eV of it, so in a larger cell the band may take its electrons."]}, {"hop": "the spare oxide ion moves on", "the_spare's_place_moves,_whichever_O_takes_it,_by_Å": 3.6, "saddles_on_the_way": 1, "film's_change": {"furthest_move": "O by 1.91 Å", "move_over_0.5_Å": "5 O", "bonds_broken": "2 In–O and 1 Zn–O", "bonds_made": "3 In–O"}, "saddle": {"its_unstable_mode_moves_most": "O", "moving_O's_metals": "Ga at 1.92 Å (5 O), In at 2.07 Å (5 O), In at 2.07 Å (5 O)", "atoms_within_3.5_Å_of_the_moving_O_xyz": "O 0.00 0.00 0.00; Ga -1.39 -0.28 -1.29; In 1.77 -0.48 -0.96; In -1.05 0.53 1.71; O -2.46 0.23 0.21; O 0.15 -1.24 -2.16; O 1.74 -1.44 1.33; In 0.14 -2.67 0.99; O -1.49 1.25 -2.34; O -1.20 -1.58 2.52; O 0.42 1.22 2.95; O 2.96 1.20 -0.94; Zn -0.39 2.78 -1.96", "imaginary_wavenumber_cm⁻¹": 135}, "end": {"it_is": "an oxide ion", "its_anions": [{"atom": "O", "its_metals_(and_how_many_O_each_has)": "In at 2.08 Å (6 O), In at 2.11 Å (6 O), In at 2.29 Å (5 O), In at 2.35 Å (5 O)", "Bader_charge_e": -1.29}]}, "end_over_the_start_eV": {"r²SCAN": 0.69, "HSE06": 0.72, "DD-PBE0": 0.74, "HISS": 0.75, "HSE06, relaxed": 0.73}, "barrier_eV": {"r²SCAN": 1.08, "HSE06": 1.13, "DD-PBE0": 1.17, "HISS": 1.23, "HSE06, relaxed": 1.13}, "barrier's_range_across_methods": {"eV": 0.15, "percent_of_their_mean": 13}, "zero-point_change_eV": -0.04, "rates": {"100 °C": {"prefactor_THz": 76.0, "log10_of_the_rate_per_second": {"r²SCAN": -0.7, "HSE06": -1.4, "DD-PBE0": -2.0, "HISS": -2.8, "HSE06, relaxed": -1.3}, "range_in_decades": 2.1}, "250 °C": {"prefactor_THz": 68.0, "log10_of_the_rate_per_second": {"r²SCAN": 3.4, "HSE06": 3.0, "DD-PBE0": 2.5, "HISS": 2.0, "HSE06, relaxed": 3.0}, "range_in_decades": 1.5}, "400 °C": {"prefactor_THz": 65.0, "log10_of_the_rate_per_second": {"r²SCAN": 5.7, "HSE06": 5.4, "DD-PBE0": 5.0, "HISS": 4.6, "HSE06, relaxed": 5.4}, "range_in_decades": 1.2}}}], "barriers_of_the_other_hops_that_were_found,_in_r²SCAN_at_the_lower_cutoff_eV": [1.3, 1.8, 1.9]}, {"charge": "0", "start": {"it_is": "a peroxide ion", "bonds": ["O–O at 1.450 Å"], "its_anions": [{"atom": "O", "its_metals_(and_how_many_O_each_has)": "Ga at 1.93 Å (5 O), In at 2.14 Å (6 O)", "Bader_charge_e": -0.75}, {"atom": "O", "its_metals_(and_how_many_O_each_has)": "In at 2.24 Å (5 O), Zn at 2.31 Å (5 O), In at 2.31 Å (6 O)", "Bader_charge_e": -0.66}]}, "other_charges'_lowest_forms,_with_electrons_at_the_conduction_edge": {"−1": {"away_Å": 7.8, "over_this_start,_with_that_move_but_no_barrier_eV": {"r²SCAN": -0.55, "HSE06": -0.49, "DD-PBE0": -1.01, "HISS": -0.84, "HSE06, relaxed": -0.54}}, "−2": {"away_Å": 8.1, "over_this_start,_with_that_move_but_no_barrier_eV": {"r²SCAN": -1.26, "HSE06": -1.51, "DD-PBE0": -2.52, "HISS": -2.17, "HSE06, relaxed": -1.6}}}, "search": "36 relaxations at neighbouring places, 12 NEBs and 19 saddles, some of which may be the same", "hops": [{"hop": "the O–O bond passes to another pair of O", "saddles_on_the_way": 2, "film's_change": {"furthest_move": "O by 1.81 Å", "move_over_0.5_Å": "2 O", "bonds_broken": "1 In–O and 1 Zn–O", "bonds_made": "3 In–O and 1 Zn–O"}, "saddle": {"its_unstable_mode_moves_most": "O", "bonds": ["O–O at 1.955 Å", "O–O at 1.927 Å"], "its_anions": [{"atom": "O", "its_metals_(and_how_many_O_each_has)": "Zn at 2.02 Å (4 O), In at 2.14 Å (6 O), In at 2.18 Å (6 O)", "Bader_charge_e": -1.01}, {"atom": "O", "its_metals_(and_how_many_O_each_has)": "In at 2.21 Å (6 O), In at 2.30 Å (6 O)", "Bader_charge_e": -0.7}, {"atom": "O", "its_metals_(and_how_many_O_each_has)": "Ga at 1.87 Å (5 O), Zn at 2.08 Å (5 O), In at 2.08 Å (6 O)", "Bader_charge_e": -1.06}], "moving_O's_metals": "In at 2.21 Å (6 O), In at 2.30 Å (6 O)", "atoms_within_3.5_Å_of_the_moving_O_xyz": "O 0.00 0.00 0.00; O -0.14 -1.92 0.06; O 0.10 1.95 -0.03; In -1.60 1.11 1.04; In -0.59 1.16 -1.89; Ga 1.69 -1.81 -0.31; O 2.69 -0.23 -0.80; O -2.60 0.83 -0.86; O 2.05 -1.41 1.61; O -0.61 0.90 2.82; In -0.99 -2.23 -1.82; Zn 1.96 2.24 -0.75; In 0.57 -0.78 3.01; O -0.72 -0.52 -3.08; Zn -1.75 -2.56 1.20; O -2.80 -0.74 1.65; O 1.28 1.87 -2.50; O 1.22 -2.30 -2.33", "imaginary_wavenumber_cm⁻¹": 257}, "end": {"it_is": "a peroxide ion", "bonds": ["O–O at 1.567 Å"], "its_anions": [{"atom": "O", "its_metals_(and_how_many_O_each_has)": "In at 2.14 Å (6 O), In at 2.17 Å (6 O)", "Bader_charge_e": -0.72}, {"atom": "O", "its_metals_(and_how_many_O_each_has)": "Zn at 2.07 Å (4 O), In at 2.32 Å (6 O), In at 2.40 Å (6 O)", "Bader_charge_e": -0.75}]}, "end_over_the_start_eV": {"r²SCAN": 0.2, "HSE06": 0.33, "DD-PBE0": 0.38, "HISS": 0.49, "HSE06, relaxed": 0.33}, "barrier_eV": {"r²SCAN": 0.52, "HSE06": 0.99, "DD-PBE0": 1.14, "HISS": 1.42, "HSE06, relaxed": 0.99}, "barrier's_range_across_methods": {"eV": 0.89, "percent_of_their_mean": 88}, "zero-point_change_eV": -0.06, "rates": {"100 °C": {"prefactor_THz": 6.6, "log10_of_the_rate_per_second": {"r²SCAN": 5.8, "HSE06": -0.5, "DD-PBE0": -2.6, "HISS": -6.3, "HSE06, relaxed": -0.6}, "range_in_decades": 12.1}, "250 °C": {"prefactor_THz": 4.6, "log10_of_the_rate_per_second": {"r²SCAN": 7.6, "HSE06": 3.1, "DD-PBE0": 1.7, "HISS": -1.0, "HSE06, relaxed": 3.1}, "range_in_decades": 8.6}, "400 °C": {"prefactor_THz": 4.0, "log10_of_the_rate_per_second": {"r²SCAN": 8.7, "HSE06": 5.2, "DD-PBE0": 4.1, "HISS": 2.0, "HSE06, relaxed": 5.2}, "range_in_decades": 6.7}}}], "barriers_of_the_other_hops_that_were_found,_in_r²SCAN_at_the_lower_cutoff_eV": [1.17, 1.28, 2.04, 2.11, 2.14], "notes": ["In r²SCAN, HSE06, DD-PBE0, HISS and relaxed HSE06, another charge's lowest form lies under the top of every hop that was found, so it may sooner change its charge in a film that has free electrons. Doing so in place may take more."]}], "note_on_the_runs": "A run of rough relaxations has up to four, with the time of all and the steps of the longest.", "run_times": ["rough r²SCAN relaxations of a search, in our DFT code, 15 runs (169 atoms): 357 to 2,497 s each on 4 vCPUs (AMD EPYC, AMD EPYC 9755, Intel Xeon).", "rough r²SCAN bands, with their saddles and descents, in our DFT code, 33 runs (169 atoms): 549 to 6,538 s each on 4 vCPUs (AMD EPYC, AMD EPYC 9755, Intel Xeon).", "r²SCAN saddle search and single point, in our DFT code, 3 runs (169 atoms): 354 to 512 s each on 8 vCPUs (AMD EPYC 9755, Intel Xeon).", "single points in HSE06, DD-PBE0, HISS, with the search for lower states, in our DFT code, 6 runs (169 atoms): 43 to 56 s each on one H100.", "HSE06 saddle search and single point, in our DFT code, 3 runs (169 atoms): 30 to 37 s each on one H100.", "r²SCAN relaxation and single point, in our DFT code, 3 runs (169 atoms): 256 to 405 s each on 8 vCPUs (AMD EPYC 9755, Intel Xeon).", "HSE06 relaxation and single point, in our DFT code, 3 runs (169 atoms): 23 to 30 s each on one H100.", "the whole cell's rough r²SCAN force constants, by finite differences, in our DFT code, 5 runs (169 atoms): 191 to 207 s each on one H100."]}